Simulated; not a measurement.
{"formula": "Sr2YBiO6", "space_group": "C2/m", "property": "band gap", "method": {"name": "HSE06, without phonons or spin–orbit coupling, but for the values that name the coupling", "program": "dft", "known_error": "In our tests on 150 semiconductors to which it gave 1 to 4 eV, HSE06 missed the measured gap by 0.3 eV on average, and was up to about 1 eV too narrow in ionic ones."}, "notes": ["The change that spin–orbit coupling makes to the gap is from HSE06 made self-consistent with it.", "Coordinates of k are in the reciprocal axes of the conventional cell."], "values": {"band_gap_eV": 3.72, "gap_type": "indirect", "valence_top_at": "zone-boundary point k = (0, 0, 0.5)", "conduction_bottom_at": "zone-boundary point k = (1, 0, 0)", "least_direct_gap_eV": 3.77, "least_direct_gap_at": "zone-boundary point k = (1, 0, 0)", "band_gap_with_spin_orbit_eV": 3.75, "least_direct_gap_with_spin_orbit_eV": 3.82}, "structure": {"cell": {"a": 10.239, "b": 5.957, "c": 5.975, "beta": 125.04}, "sites": [["Sr", "4i", 0.248, 0, 0.7317], ["Y", "2a", 0, 0, 0], ["Bi", "2d", 0, 0.5, 0.5], ["O", "4i", 0.2596, 0, 0.1621], ["O", "8j", 0.0553, 0.2552, 0.3148]], "relaxed_in": "r²SCAN", "starting_structure": "a guess, made by putting other elements into a known structure and scaling its cell"}, "ground_state": {"method": "r²SCAN", "program": "dft", "energy_above_hull_meV_per_atom": 13, "band_gap_eV": 2.68, "band_gap_with_spin_orbit_eV": 2.71, "magnetic_order": "none"}, "notes_on_the_results": {"notes": ["The remaining notes are on the crystal's structure and ground state.", "The crystal lies 13 meV per atom above another structure of this formula, one built by analogy with a form of Sr₂DyBiO₆, in space group P2_1/c."]}, "run_times": {"this_property": ["HSE06 single point (10 atoms, 4×4×4 k-mesh): 18 s on 16 vCPUs (Intel Xeon).", "HSE06 single point with band energies (10 atoms, 3×3×3 k-mesh, bands at 2 k-points): 9 s on 16 vCPUs (AMD EPYC).", "HSE06+SOC single point with band energies (10 atoms, 3×3×3 k-mesh, bands at 2 k-points): 42 s on 16 vCPUs (AMD EPYC).", "Together these used 18 vCPU-minutes."]}}